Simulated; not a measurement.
{"material": "Im-3 IrSb₃(110) on Fm-3m PbPo(110)", "family": "junctions of semiconductors and insulators", "design": {"substrate": "PbPo", "film": "IrSb3", "fit": 1}, "method": "One abrupt interface between two stoichiometric slabs in vacuum, at 0 K, with the film strained to the substrate. Indices are on the axes of each space group's standard setting. Each crystal was relaxed beforehand in r²SCAN+rVV10 in VASP. The learned potential PET-MAD ranked its faces and endings, and with D3 chose the arrangement, and but for magnetic metals and some other magnets set the film's thinning and inner displacements and each slab's far face, which DFT holds as they are. r²SCAN+rVV10 in our DFT code (PAW, 480 eV, dipole correction) relaxed up to 6 Å on each side of the interface, and the same atoms of each slab alone, for up to three pairs of endings. The values are those of the pair with the highest work of separation less the cost of its two cuts, which is the potential's less what the bare slabs gain in DFT. A further search with PET-MAD and D3 then tried IrSb₃(110) with further neutral cuts. Its best pair of endings was relaxed in the same way, with its next if that was within 0.5 J/m², unless the potential put them over 1.5 J/m² behind the first search's best. They're ranked against single points of the first search's leading pair on that build, whose relaxed bare substrate they use where they share it. In that ranking the cuts' costs are from the bare slabs' DFT energies. Any lead of under 0.4 J/m² then counts as a tie, as does one against a further pair that rests on the cost of a slab whose two faces are unlike. Band edges are those of the unstrained bulk crystals in HSE06, plus any spin–orbit shift, lined up by the atoms' potentials in each slab's middle, and followed to the interface along any field there. The spin–orbit shifts of PbPo are HSE06's own, on that build. They're how far the whole zone's edges move, against the mean potential, when the coupling is turned on. The spin–orbit shifts of IrSb₃ are from r²SCAN in VASP.", "check_against_measurements": {"summary": "The valence offsets were compared with published measurements on 103 pairs, whatever face was measured, and the conduction offsets on 40, many of them derived from measured gaps. They were 0.91 and 0.93 eV off (root mean square). Half of the valence offsets were within 0.38 eV, but 19 missed by over 1 eV, and the worst by 3.9 eV. Sorted afterwards, those with a face that is said to be made neutral by a partly filled plane, or with a warning of a field, did no better than predicting no change, and those with a gap of over 6 eV were about 1.2 eV off. The work and the dipole are unchecked. About a fifth of the library was added after this comparison: most of its magnets, ordered alloys and semimetals, every crystal of over 24 atoms, and those with Pr, Nd or a noble gas.", "properties": {"valence offset": {"bar": "missed, with a mean error in a change of 0.92 eV, against a bar of 0.35 and 1.76 for predicting no change", "least_change_taken_as_resolved": "0.95 eV"}, "conduction offset": {"bar": "missed, with a mean error in a change of 0.70 eV, against a bar of 0.35 and 1.42 for predicting no change", "least_change_taken_as_resolved": "0.95 eV"}}}, "known_limit": "Our DFT code often warns that a k-mesh, which is shifted off Γ, lacks the crystal's symmetry. For 107 bulk crystals with that warning, the HSE06 gaps were within 0.1 eV of VASP's. Its effect on the slabs is untested.", "warnings": ["Nothing tests how far the two crystals would react in time, or whether this interface could be grown. Other faces, endings or oxygen contents can give very different values."], "caution": "Some of these results are doubtful; see the notes after them.", "substrate": {"formula": "PbPo", "space_group": "Fm-3m", "lattice_lengths_A": [6.634, 6.634, 6.634], "face": "(110)", "cells_in_the_ending": 1, "outer_planes_before_relaxing": "PbPo, PbPo at 2.3 Å", "on_the_relaxed_bare_face": "each element's outermost atom lies at a depth of 0.0 Å for Po and 0.3 Å for Pb", "hse06_gap_eV": null, "r2scan_rvv10_gap_without_spin_orbit_coupling_eV": 0.59, "spin_orbit_coupling_included": true, "bare_ionisation_energy_eV": null, "bare_electron_affinity_eV": null}, "film": {"formula": "IrSb3", "space_group": "Im-3", "lattice_lengths_A": [9.291, 9.291, 9.291], "face": "(110)", "cells_in_the_ending": 1, "outer_planes_before_relaxing": "Sb₃, Ir₂ at 1.2 Å, Sb₃ at 2.3 Å", "on_the_relaxed_bare_face": "each element's outermost atom lies at a depth of 0.0 Å for Sb and 1.2 Å for Ir", "note": "The lattice lengths are the unstrained crystal's, and the bare levels the strained film's.", "hse06_gap_eV": 0.7, "r2scan_rvv10_gap_without_spin_orbit_coupling_eV": 0.43, "spin_orbit_coupling_included": true, "bare_ionisation_energy_eV": 4.64, "bare_electron_affinity_eV": 3.94}, "fit": "1 cell of IrSb₃(110) on 2 of PbPo(110), with [1-11] along [1-1-2], in 62.2 Å² and 104 atoms; the film is strained by +1.0% and +1.0% in the plane and −0.5% along its normal", "values": {"valence_offset_eV": null, "conduction_offset_eV": null, "work_of_separation_J_per_m2": null, "shortest_distance_across_A": 2.9, "interface_dipole_eV": null, "alignment": null}, "standard_errors": {"work_of_separation_J_per_m2": null, "valence_offset_eV": null, "conduction_offset_eV": null, "interface_dipole_eV": null, "shortest_distance_across_A": 0.09}, "definitions": {"valence_offset_eV": "The film's valence edge less the substrate's.", "conduction_offset_eV": "The film's conduction edge less the substrate's.", "work_of_separation_J_per_m2": "The energy to part the interface into two relaxed slabs, with the film still strained.", "shortest_distance_across_A": "The shortest distance between an atom of the substrate and one of the film.", "interface_dipole_eV": "How far joining raises the film's levels against the substrate's, from where a common vacuum level puts them.", "standard_errors": "Rough allowances for tied endings, a field in a slab, charge in r²SCAN's bands or a semimetal's gap on the k-mesh. They aren't statistical, and leave out the method's own error."}, "search": ["PbPo ends, before relaxing and in one cell of its face, in PbPo, PbPo at 2.3 Å", "IrSb₃ ends, before relaxing and in one cell of its face, in Sb₃, Ir₂ at 1.2 Å, Sb₃ at 2.3 Å"], "other_endings": null, "bonding": "shortest distance across 2.90 Å (Ir–Po, the film's atom first); contacts within 1.17 times their covalent radii and 0.7 Å of both atoms' shortest: Ir–Po 3.2 per nm² at 2.90–2.91 Å, Sb–Pb 4.8 per nm² at 2.95–3.18 Å, Sb–Po 1.6 per nm² at 2.97 Å", "structure": {"cell_A": [[4.691, 6.634, 0.0], [-4.691, 6.634, 0.0], [0.0, 0.0, 61.44]], "symbols": "Pb Po Pb Po Pb Po Pb Po Pb Po Pb Po Pb Po Pb Po Pb Po Pb Po Pb Po Pb Po Pb Po Pb Po Pb Po Pb Po Pb Po Pb Po Pb Po Pb Po Sb Sb Sb Ir Ir Sb Sb Sb Sb Sb Sb Ir Ir Sb Sb Sb Sb Sb Sb Ir Ir Sb Sb Sb Sb Sb Sb Ir Ir Sb Sb Sb Sb Sb Sb Ir Ir Sb Sb Sb Sb Sb Sb Ir Ir Sb Sb Sb Sb Sb Sb Ir Ir Sb Sb Sb Sb Sb Sb Ir Ir Sb Sb Sb", "substrate_atoms": 40, "positions_from_the_learned_potential_A": [[2.34, 3.66, 6.85], [-2.33, 6.79, 6.66], [0.02, 0.28, 8.82], [-0.01, 3.6, 8.95], [-2.35, 9.95, 11.38], [-2.35, 6.63, 11.38], [0.0, 0.0, 13.73], [0.0, 3.32, 13.73], [-2.35, 9.95, 16.07], [-2.35, 6.63, 16.07], [0.0, 0.0, 18.42], [0.0, 3.32, 18.42], [2.35, 3.32, 20.76], [-2.35, 6.63, 20.76], [0.0, 0.0, 23.11], [0.0, 3.32, 23.11], [-2.06, 10.11, 25.98], [-2.2, 6.57, 25.35], [0.04, 0.99, 27.13], [-0.5, 3.89, 28.25], [-2.35, 3.66, 6.85], [2.36, 6.79, 6.66], [0.02, 6.92, 8.82], [-0.01, 10.23, 8.95], [2.35, 9.95, 11.38], [2.35, 6.63, 11.38], [-0.0, 6.63, 13.73], [0.0, 9.95, 13.73], [2.35, 9.95, 16.07], [2.35, 6.63, 16.07], [0.0, 6.63, 18.42], [-0.0, 9.95, 18.42], [-2.35, 3.32, 20.76], [2.35, 6.63, 20.76], [0.0, 6.63, 23.11], [0.0, 9.95, 23.11], [-2.33, 3.43, 25.28], [2.33, 6.53, 25.4], [0.12, 7.33, 27.74], [0.06, 10.45, 28.33], [-0.09, 10.1, 54.78], [-1.88, 3.47, 54.78], [1.36, 6.7, 53.74], [-0.93, 7.91, 53.58], [3.66, 7.91, 53.58], [1.36, 2.11, 53.43], [-1.89, 5.58, 52.76], [-0.07, 12.22, 52.76], [1.36, 4.46, 51.76], [2.84, 8.95, 51.45], [-0.11, 8.95, 51.44], [-0.98, 4.58, 50.48], [-0.99, 11.22, 50.48], [-0.13, 6.87, 49.49], [2.87, 6.88, 49.49], [1.36, 11.27, 49.27], [-0.07, 3.5, 48.26], [-1.9, 10.15, 48.26], [-3.33, 6.67, 47.26], [3.71, 7.89, 47.22], [-0.98, 7.9, 47.22], [1.36, 9.12, 47.18], [2.79, 5.65, 46.17], [-0.07, 5.64, 46.18], [1.36, 11.16, 45.17], [-1.84, 8.92, 44.95], [-0.15, 2.28, 44.94], [-0.98, 11.21, 43.95], [-0.99, 4.58, 43.95], [-0.13, 0.23, 42.95], [-1.82, 6.88, 42.96], [1.36, 4.63, 42.74], [-0.07, 10.13, 41.73], [-1.9, 3.51, 41.73], [1.36, 6.67, 40.73], [-0.98, 7.89, 40.68], [3.71, 7.9, 40.68], [1.36, 2.49, 40.64], [-1.9, 5.65, 39.64], [-0.07, 12.28, 39.64], [1.36, 4.52, 38.63], [2.86, 8.92, 38.42], [-0.15, 8.92, 38.41], [-0.98, 4.58, 37.42], [-0.99, 11.21, 37.42], [-0.13, 6.87, 36.42], [2.87, 6.88, 36.43], [1.36, 11.27, 36.21], [-0.07, 3.5, 35.2], [-1.9, 10.15, 35.19], [-3.33, 6.65, 34.17], [3.71, 7.9, 34.15], [-0.99, 7.91, 34.15], [1.36, 9.13, 34.11], [2.81, 5.65, 33.14], [-0.07, 5.66, 33.17], [1.38, 11.13, 32.07], [-1.84, 8.95, 31.85], [-0.11, 2.36, 31.91], [-1.0, 11.26, 30.91], [-0.93, 4.66, 30.97], [-0.11, 0.25, 29.99], [-1.94, 6.87, 29.94], [1.4, 5.44, 29.93]], "relaxed_positions_A": [[2.34, 3.66, 6.85], [-2.33, 6.79, 6.66], [0.02, 0.28, 8.82], [-0.01, 3.6, 8.95], [-2.35, 9.95, 11.38], [-2.35, 6.63, 11.38], [0.0, 0.0, 13.73], [0.0, 3.32, 13.73], [-2.35, 9.95, 16.07], [-2.35, 6.63, 16.07], [0.0, 0.0, 18.42], [0.0, 3.32, 18.42], [2.35, 3.32, 20.76], [-2.35, 6.63, 20.76], [0.0, 0.0, 23.11], [0.0, 3.32, 23.11], [-2.06, 10.19, 25.87], [-2.24, 6.72, 25.29], [0.01, 0.99, 27.12], [-0.55, 3.87, 28.2], [-2.35, 3.66, 6.85], [2.36, 6.79, 6.66], [0.02, 6.92, 8.82], [-0.01, 10.23, 8.95], [2.35, 9.95, 11.38], [2.35, 6.63, 11.38], [0.0, 6.63, 13.73], [0.0, 9.95, 13.73], [2.35, 9.95, 16.07], [2.35, 6.63, 16.07], [0.0, 6.63, 18.42], [0.0, 9.95, 18.42], [-2.35, 3.32, 20.76], [2.35, 6.63, 20.76], [0.0, 6.63, 23.11], [0.0, 9.95, 23.11], [-2.32, 3.58, 25.29], [2.33, 6.64, 25.33], [0.1, 7.32, 27.71], [0.04, 10.4, 28.31], [-0.07, 10.08, 54.79], [-1.86, 3.45, 54.79], [1.38, 6.68, 53.75], [-0.91, 7.89, 53.59], [3.68, 7.89, 53.59], [1.39, 2.09, 53.44], [-1.87, 5.57, 52.77], [-0.05, 12.2, 52.77], [1.38, 4.44, 51.77], [2.86, 8.94, 51.46], [-0.09, 8.93, 51.45], [-0.95, 4.57, 50.49], [-0.97, 11.2, 50.49], [-0.11, 6.85, 49.5], [2.89, 6.86, 49.5], [1.38, 11.25, 49.28], [-0.05, 3.48, 48.27], [-1.87, 10.13, 48.27], [-3.31, 6.65, 47.27], [3.73, 7.88, 47.23], [-0.96, 7.88, 47.23], [1.38, 9.11, 47.19], [2.81, 5.64, 46.18], [-0.05, 5.63, 46.19], [1.38, 11.14, 45.18], [-1.82, 8.9, 44.96], [-0.13, 2.26, 44.95], [-0.96, 11.2, 43.96], [-0.97, 4.56, 43.96], [-0.11, 0.22, 42.96], [-1.8, 6.86, 42.97], [1.38, 4.62, 42.75], [-0.05, 10.12, 41.74], [-1.87, 3.49, 41.74], [1.38, 6.65, 40.74], [-0.96, 7.88, 40.69], [3.73, 7.88, 40.69], [1.38, 2.47, 40.65], [-1.88, 5.64, 39.65], [-0.05, 12.26, 39.65], [1.38, 4.51, 38.64], [2.88, 8.9, 38.43], [-0.13, 8.9, 38.42], [-0.96, 4.56, 37.43], [-0.97, 11.2, 37.43], [-0.11, 6.85, 36.43], [2.89, 6.86, 36.44], [1.38, 11.25, 36.22], [-0.05, 3.48, 35.21], [-1.87, 10.13, 35.2], [-3.3, 6.64, 34.17], [3.74, 7.88, 34.15], [-0.97, 7.89, 34.15], [1.38, 9.12, 34.12], [2.83, 5.63, 33.14], [-0.05, 5.65, 33.16], [1.38, 11.1, 32.05], [-1.82, 8.94, 31.86], [-0.12, 2.34, 31.9], [-1.0, 11.24, 30.9], [-0.93, 4.64, 30.98], [-0.11, 0.23, 29.97], [-1.92, 6.83, 29.94], [1.39, 5.38, 29.87]], "largest_force_eV_per_A": 0.017}, "notes_on_the_results": {"warnings": ["Over the whole zone, and with spin–orbit coupling, HSE06 leaves PbPo next to no gap, so it has no band edges to line up.", "Another arrangement ties with the reported one, so its values could have come first.", "The comparison with measurements was made on an earlier build than this pair's runs, and wasn't repeated on theirs."], "why_null": "Values of work_of_separation_J_per_m2, other_endings, interface_dipole_eV, hse06_gap_eV, bare_ionisation_energy_eV, bare_electron_affinity_eV, valence_offset_eV, conduction_offset_eV and alignment that aren't known to be sound are left out."}, "run_times": ["structure search with the learned potential PET-MAD and D3 (104 atoms): 149 s on 16 vCPUs (AMD EPYC).", "r²SCAN+rVV10 potentials and edges of a bulk crystal in our DFT code (2 atoms): 4 s on 16 vCPUs (AMD EPYC).", "HSE06 band edges of a bulk crystal in our DFT code (2 atoms): 16 s on 16 vCPUs (AMD EPYC).", "r²SCAN+rVV10 potentials and edges of a bulk crystal in our DFT code (16 atoms): 8 s on 16 vCPUs (AMD EPYC).", "HSE06 band edges of a bulk crystal in our DFT code (16 atoms): 13 s on 16 vCPUs (AMD EPYC).", "r²SCAN+rVV10 relaxation of a slab in our DFT code, 2 runs (40 to 104 atoms): 461 to 4,379 s each on 16 vCPUs (Intel Xeon).", "r²SCAN+rVV10 single point of a slab in our DFT code (104 atoms): 1,403 s on 60 vCPUs (Intel Xeon).", "r²SCAN+rVV10 single point of a slab in our DFT code (40 atoms): 149 s on 16 vCPUs (AMD EPYC).", "r²SCAN+rVV10 relaxation of a slab in our DFT code (64 atoms): 168 s on 16 vCPUs (Intel Xeon).", "r²SCAN+rVV10 single point of a slab in our DFT code (64 atoms): 151 s on 16 vCPUs (Intel Xeon).", "structure search with the learned potential PET-MAD and D3 (104 atoms): 221 s on 16 vCPUs (Intel Xeon).", "r²SCAN+rVV10 single point of a slab in our DFT code, 3 runs (104 atoms): 189 to 458 s each on 32 vCPUs (AMD EPYC, Intel Xeon).", "r²SCAN+rVV10 single point of a slab in our DFT code, 4 runs (40 to 64 atoms): 41 to 117 s each on 16 vCPUs (AMD EPYC, Intel Xeon).", "potentials and band edges of a bulk crystal in our DFT code, in r²SCAN+rVV10, 2 runs (2 to 16 atoms): 3 to 7 s each on 16 vCPUs (AMD EPYC, Intel Xeon).", "r²SCAN+rVV10 relaxation of a slab in our DFT code, 2 runs (104 atoms): 264 to 360 s each on 16 vCPUs (AMD EPYC, Intel Xeon).", "r²SCAN+rVV10 relaxation of a slab in our DFT code, 2 runs (64 atoms): 79 s each on 8 vCPUs (AMD EPYC).", "energies of bare slabs, with their faces cut and relaxed, in the learned potential PET-MAD with D3, 2 runs (64 atoms): 29 to 31 s each on 4 vCPUs (Intel Xeon).", "HSE06 band edges of PbPo, at listed points and over the zone, in our DFT code (2 atoms): 11 s on 16 vCPUs (AMD EPYC).", "HSE06 band edges of PbPo over the zone, without and with spin–orbit coupling, each started from r²SCAN, in our DFT code (2 atoms): 124 s on 16 vCPUs (Intel Xeon).", "HSE06 band edges of IrSb₃, at listed points and over the zone, in our DFT code (16 atoms): 13 s on 16 vCPUs (AMD EPYC)."]}